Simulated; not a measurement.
{"formula": "K2IrH2F8", "space_group": "P2_1/c", "property": "orbital make-up of the electronic states", "method": {"name": "r²SCAN, with Löwdin's projections of the states", "program": "our DFT code", "known_error": "In our tests on 61 crystals, our DFT code and VASP agreed within 0.05 eV on a centre and 1 point on a share nine times in ten, but another choice of orbitals often changes a share by 10 to 60% of itself, and typically moves a centre by 0.1 eV, or by 0.3 for an early metal's d and 0.7 for a metal's p."}, "notes": ["Our DFT code projects the states on free atoms' orbitals, made orthogonal by Löwdin's method, and our own script averages over energy, so counts and shares are approximate.", "A shell's centre is the mean energy of the middle 80% of its filled states, over all its element's atoms, and its marks are the means around their 10% and 90% points. Its count includes its share of the bonds, so a formally empty shell has one too.", "What a shell has below the lowest energy that is counted, as in the 2s bands of N, O and F, is left out, so its count can be short.", "Energies are from the valence-band top, and states are counted down to −12 eV, or −17 for K 3p. A shell may have gaps between its marks, so its centre is a mean and needn't be a level. Weight in a distant band can pull a mark far out, and the centre too.", "The shares of the highest filled and the lowest empty state are means over any states that are degenerate with them. Those within 0.3 eV can differ, since a flatter band nearby can outweigh that state.", "The rest of the states lies in shells that aren't named, such as most elements' outer s, or in no orbital, as between the atoms. Most metals' empty p shells aren't projected on, so their neighbours' counts and shares take in part of that weight.", "These states are calculated without spin–orbit coupling, which would split Ir 5d.", "The remaining notes are on the crystal's structure and ground state.", "With spin–orbit coupling a gap in r²SCAN is usually too narrow, so it needn't be nearer the real one than the gap without.", "The magnetic orders were compared without spin–orbit coupling, which is strong on Ir, and can change which is lowest.", "r²SCAN can choose the wrong magnetic order, or give one to a crystal that really has none."], "caution": "The crystal's structure or ground state is in some doubt; see the notes after the results.", "structure": {"cell": {"a": 5.325, "b": 8.054, "c": 8.59, "beta": 92.15}, "sites": [["K", "4e", 0.4241, 0.1852, 0.7081], ["Ir", "2a", 0, 0, 0], ["H", "4e", 0.1402, 0.6649, 0.0547], ["F", "4e", 0.0924, 0.2365, 0.9623], ["F", "4e", 0.1792, 0.005, 0.1989], ["F", "4e", 0.2991, 0.5679, 0.3997], ["F", "4e", 0.3035, 0.6116, 0.0628]], "relaxed_in": "r²SCAN", "starting_structure": "a guess, made by putting other elements into another crystal's structure, and relaxing or resizing it with learned potentials"}, "values": {"filled_shells": {"K 3p": {"electrons_per_atom": 6.0, "centre_eV": -11.72, "lower_mark_eV": -11.8, "upper_mark_eV": -11.7}, "Ir 5d": {"electrons_per_atom": 6.5, "centre_eV": -3.17, "lower_mark_eV": -6.9, "upper_mark_eV": -0.1}, "H 1s": {"electrons_per_atom": 0.3, "centre_eV": -8.03, "lower_mark_eV": -8.2, "upper_mark_eV": -7.5}, "F 2p": {"electrons_per_atom": 5.6, "centre_eV": -4.51, "lower_mark_eV": -7.1, "upper_mark_eV": -3.2}}, "shares_within_0.3_eV_of_the_valence_band_top_percent": {"Ir 5d": 67, "F 2p": 31, "the rest": 1}, "shares_within_0.3_eV_of_the_conduction_band_bottom_percent": {"Ir 5d": 70, "F 2p": 29, "the rest": 1}, "shares_of_the_highest_filled_state_percent": {"Ir 5d": 67, "F 2p": 33, "the rest": 1}, "shares_of_the_lowest_empty_state_percent": {"Ir 5d": 70, "F 2p": 28, "the rest": 1}, "other_spins_edge_below_the_valence_band_top_eV": 0.26, "other_spins_edge_above_the_conduction_band_bottom_eV": 2.26, "top_and_bottom_have_opposite_spins": false}, "ground_state": {"method": "r²SCAN", "program": "our DFT code", "energy_above_hull_meV_per_atom": 0, "magnetic_order": "ferromagnetic", "kind_of_order_is_decided_in_this_method": false}, "notes_on_the_results": {"notes": ["The highest energy at which K 3p holds most of the states is −11.62 eV, and the next band begins 3.35 eV above that.", "The remaining notes are on the crystal's structure and ground state.", "The magnetic order is undecided, since the lowest states are too close to rank with confidence.", "Without a U, the gap in r²SCAN of a compound with moments on an open d shell can be several times too narrow."]}, "run_times": {"this_property": ["Our DFT code, r²SCAN single point with density of states (26 atoms, 96 k-points, 539-point k-mesh for the density of states, spin-polarised): 1.9 min on 16 vCPUs (Intel Xeon)."]}}